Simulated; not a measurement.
{"formula": "Zr2ZnGa3", "space_group": "R-3m", "property": "magnetic ground state among collinear orders", "method": {"name": "r²SCAN", "program": "dft", "known_error": "On metals with no moment on V to Ni or in an f shell in our tests, it told rightly whether a magnet has a net moment or is an antiferromagnet in 4 of 7, gave moments to 7 of 18 that have no magnetic order, and made weak magnets' moments several times too large. Its competing phases and elements may have used any of our builds. Put on one zero, their energies agreed within 0.13 meV per atom in nine of ten, but about one magnetic run in fifty ended in another state."}, "notes": ["The moments are spins alone, and a site's is that within a sphere whose radius is about 0.4 of its atom's shortest bond.", "The polarisation is averaged over about 0.1 eV."], "caution": "Some of these results are doubtful; see the notes after them.", "structure": {"cell": {"a": 5.258, "c": 12.646}, "sites": [["Zr", "6c", 0, 0, 0.3752], ["Zn", "3a", 0, 0, 0], ["Ga", "9d", 0.5, 0, 0.5]], "relaxed_in": "r²SCAN", "starting_structure": "a guess, made by putting other elements into another crystal's structure, and relaxing or resizing it with learned potentials"}, "values": {"magnetic_order": "ferromagnetic", "kind_of_order_is_decided_in_this_method": false, "net_moment_μB_per_formula_unit": 0.49, "magnetisation_T": 0.056, "site_moments_μB": {"Zr": 0.19}, "spin_polarisation_at_fermi_level_percent": 8, "list_of_orders": [{"order": "parallel spins", "energy_meV_per_magnetic_atom": 0}, {"order": "no moments", "energy_meV_per_magnetic_atom": 2.1}]}, "ground_state": {"method": "r²SCAN", "program": "dft", "energy_above_hull_meV_per_atom": 53}, "notes_on_the_results": {"notes": ["By their coarse meshes of k-points, the list's energies can be several meV off.", "The magnetic order is undecided, since the lowest states are too close to rank with confidence. One of them has no moments, and the values are for another. DFT often gives a metal weak moments that the real one lacks, so this one's may not be real.", "This is the lowest state found from nine collinear starts. The list's distances and energies, per Zr, are from rougher runs with fewer k-points, on the structure relaxed from parallel spins. With the full k-points, and relaxed only where that promised a gain, the best other state lies 0.8 meV per Zr higher."]}}